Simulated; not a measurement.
{"title": "Electromigration barriers: the Si vacancy in Mo5Si3", "crystal": {"formula": "Mo5Si3", "structure": "W5Si3 type", "space group": "I4/mcm (140)", "r²SCAN conventional cell's edges in Å, and its angles": [9.641, 9.641, 4.894, 90.0, 90.0, 90.0]}, "method": "Plane-wave PAW DFT in our DFT code, in a periodic cell of 128 sites, at the perfect crystal's lattice at 0 K, with no spin–orbit coupling or zero-point energy. The learned potential PET-MAD proposed the starting structures, and gives none of the values. Structures and vibrations are r²SCAN's, without spin, with 0.25 eV of Gaussian smearing and k-points about 0.23 Å⁻¹ apart. Energies are single points on an interpolated mesh that is three times as fine, extrapolated from 0.15 eV of smearing to none, each with a search for lower electronic and magnetic states at 0.33 Å⁻¹. PBEsol and RPBE take those structures, scaled to their own volumes of the crystal. The smooth cutoff's middle is 450 eV in r²SCAN and 360 eV in the others. Each energy is corrected to zero pressure, by r²SCAN's stress and bulk modulus.", "lab_check": "This method missed its lab check. The main method differed from the measured values of 12 energies of vacancies' formation and migration by 12% on average; 5 elements' activation energies of self-diffusion by 3% on average; 5 elements' diffusion coefficients at high temperatures by a factor of 6.9 on average (all too low); 7 tracers' activation energies in compounds by 27% on average (5 too high); and 4 tracers' diffusion coefficients in compounds by a factor of 110 on average (all too low). Those are in Al, Co, Cu, Mo, MoSi2, Ni2Si, Ni3Al, NiAl, TiAl and W, and we found no firm value for Ru, Rh or Ir. Only the compounds' tracers were outside our limits. Compounds were taken as exactly stoichiometric, though a slight excess of one element can move their energies by more than these misses.", "our_tests": "In r²SCAN, in five or six crystals of high symmetry, cells of over twice the size moved 24 single defects' formation energies by 2% on average (0.13 eV at most), and 10 vacancies' barriers by 2% (0.08 eV). One of those cells' 9 searches for an interstitial missed its lowest form, by 0.2 eV. Denser k-points moved such energies by under 1% on average, and prefactors by up to threefold. A second search, on another potential, repeated 20 of 20 defects' barriers, and VASP's single points differed on 13 by under 1% on average (0.04 eV at most). A search can still miss a lower form or route. ", "about": "As this defect travels it carries 1 Si atom the other way. A migration barrier is the highest saddle of the lowest route found on which the defect advances without end, over the lowest form that has the same atoms, which needn't lie on that route. How much it carries depends on its number too, so the activation energy adds its formation energy, with atoms taken from or given to the bulk. That is an effective energy at 300 °C, with the chemical potentials that the bulk's single defects set at the exact composition. Rates are from classical harmonic transition-state theory, with the forms in equilibrium with each other, and are poor for barriers under about 0.15 eV. All methods use r²SCAN's vibrations of all the free atoms, in which any mode under 1.0 THz counts as that, but for a saddle's unstable one. Diffusion is that of a walk on the listed hops. A hop with no prefactor of its own takes that of r²SCAN's limiting one, and a form with no vibrations of its own takes the entropy of r²SCAN's lowest. The walk's count of parallel paths can be threefold off. The temperatures stand for a working chip, an accelerated test and the hottest step in making its wiring, at zero pressure. The current's force isn't calculated here. Lengths are in Å, volumes in Å³, charges in e and moments in μB. Bader charges are rough, and are left out where the program found their basins unstable.", "search": {"about": "The potential tried hops of near atoms of either element into an empty site, and of two in a chain where one alone fell back. The defect had to stay within about 5 Å across, with at most three further misplaced atoms or empty sites. It sought no saddle over 7 eV. r²SCAN screened the likely hops by single points, and refined the lowest routes by climbing-image elastic bands.", "on the potential": {"forms": 42, "elastic bands": 88}, "in r²SCAN": {"single points": 5, "relaxations": 2, "elastic bands": 2}}, "effective formation energy of its lowest form, eV": {"r²SCAN": 1.52, "PBEsol": 1.68, "RPBE": 1.32, "spread": "0.36 eV, or 24% of their mean size"}, "supercell": [[9.6412, -9.6412, 0.0], [-9.6412, -9.6412, 0.0], [9.6412, 0.0, -9.7875]], "perfect crystal, in r²SCAN": {"Si": {"mean Bader charge": -0.55, "mean Bader volume": 13.82}, "Mo": {"mean Bader charge": 0.33, "mean Bader volume": 14.42}}, "forms, with energies over each method's lowest": [{"form": 1, "energy, eV": {"r²SCAN": 0.0, "PBEsol": 0.0, "RPBE": 0.0}, "in r²SCAN": {"parts": [{"part": "Si vacancy", "site's multiplicity and symmetry": "4, 422", "neighbours": {"Si": "2 at 2.33", "Mo": "8 at 2.56"}, "neighbours in the perfect cell": {"Si": "2 at 2.45", "Mo": "8 at 2.59"}, "neighbours' mean Bader charges": {"Si": -0.61, "Mo": 0.33}}], "structure": {"elements, in order": "Si47Mo80", "positions": [[6.4286, -11.265, -4.8796], [-1.6239, -6.4285, -4.8794], [6.4324, -8.0309, -7.3509], [8.0263, -12.8522, -7.3196], [4.8207, -14.4618, -5.9993], [1.6124, -6.4321, -2.4419], [3.2127, -11.2654, -2.4609], [1.6125, -3.2091, -4.8987], [3.2091, -8.0287, -4.8987], [0.0001, -9.6412, -1.2232], [0.0001, -9.6414, -3.6703], [6.4321, -1.6124, -4.8985], [8.0287, -6.432, -4.8988], [6.4302, -17.6675, -7.3195], [8.0309, -3.2088, -7.3508], [4.8206, -4.8206, -3.6703], [4.8206, -4.8206, -6.1273], [6.4302, -11.256, -0.0213], [-1.6149, -6.4301, -0.0211], [6.432, -8.0287, -2.442], [8.0173, -12.8539, -2.4609], [4.8207, -4.8207, -8.602], [4.8206, -14.462, -1.341], [1.6236, -16.0698, -2.461], [3.2092, -1.6124, -2.4419], [1.624, -12.8538, -4.8795], [12.8538, -8.0171, -4.8799], [9.6413, -9.6412, -1.2232], [9.6413, -9.6412, -3.6704], [11.2563, -6.4301, -7.3195], [12.8501, -11.2516, -7.3509], [1.6105, -3.2088, 0.0101], [3.2089, -8.0309, 0.0102], [9.6413, -9.6413, -6.1175], [9.6413, -9.6412, -8.5641], [-3.2088, -11.2515, 0.0101], [-1.6104, -16.0735, 0.0102], [-3.2128, -8.017, -2.4612], [-1.6125, -12.8503, -2.4418], [4.8206, -14.4619, -8.5261], [4.8206, -4.8206, -1.2134], [1.6104, -6.4324, -7.3508], [3.2111, -11.2561, -7.3196], [1.615, -12.8523, -0.021], [-6.4303, -8.0264, -0.021], [0.0001, -9.6413, -6.1173], [0.0, -9.6413, -8.564], [2.1653, -10.3882, -4.8896], [12.3059, -13.7223, -7.3443], [5.5555, -12.3074, -7.3377], [8.8942, -11.8063, -4.8896], [10.3863, -11.8029, -7.3462], [7.481, -10.39, -7.3344], [6.9698, -13.7415, -4.8676], [4.1005, -12.3128, -4.8676], [9.6424, -14.4662, -6.117], [4.8249, -9.6401, -6.1171], [-2.671, -5.5406, -2.4727], [7.4834, -8.8989, -4.8952], [0.7422, -7.4834, -4.895], [4.0811, -6.9777, -2.4448], [5.5601, -6.9777, -4.896], [2.6635, -5.56, -4.8959], [2.158, -8.899, -2.4454], [-0.747, -7.4763, -2.4509], [4.8206, -9.6342, -3.6703], [0.0072, -4.8206, -3.6703], [11.7993, -10.3834, -4.8951], [2.6663, -13.7269, -7.3377], [5.5602, -2.6646, -7.3442], [-0.7422, -11.7991, -4.8951], [0.7491, -11.8016, -7.3344], [7.4797, -0.745, -7.3462], [6.9778, -4.0811, -4.8959], [4.0811, -2.6635, -4.896], [9.6402, -4.8163, -6.117], [14.4576, -9.6424, -6.117], [2.1603, -10.3902, -0.0063], [2.6635, -4.0811, -2.4448], [5.5408, -12.3129, -2.4731], [-0.7489, -2.1603, -0.0062], [0.7424, -2.1579, -2.4455], [7.4762, -10.3882, -2.4509], [-2.6661, -4.0855, -0.0029], [4.086, -12.3075, -0.0031], [0.0012, -4.8163, -1.2236], [4.8163, -9.6402, -1.2237], [6.9777, -5.56, -2.4447], [-2.165, -8.8941, -4.8898], [10.3881, -7.4762, -4.8898], [4.0999, -16.6112, -2.4729], [5.5407, -16.6111, -4.8677], [2.6714, -15.1817, -4.8674], [2.1652, -18.5353, -2.4511], [8.8987, -7.4834, -2.4455], [-4.8207, -9.6483, -3.6704], [-0.0071, -14.4618, -3.6703], [6.9767, -5.5601, -7.3442], [7.4797, -8.8961, 0.0055], [0.7451, -7.4796, 0.0056], [13.7269, -6.9751, -7.3375], [5.5602, -6.9767, 0.0036], [2.6646, -5.5603, 0.0036], [11.8016, -8.8923, -7.3343], [8.8962, -7.4795, -7.3462], [14.4658, -9.6412, -8.5641], [9.6414, -4.8245, -8.5641], [-7.4796, -10.3863, 0.0055], [2.6717, -13.742, -2.4729], [-4.0811, -12.3047, -2.4448], [-0.745, -11.8028, 0.0056], [0.7471, -11.8064, -2.4509], [-2.1578, -10.3833, -2.4455], [-2.6645, -13.7221, 0.0038], [-5.5602, -12.3059, 0.0036], [-0.0011, -14.466, -1.2235], [-4.8163, -9.6423, -1.2236], [6.975, -15.1968, -7.3375], [-2.1603, -8.8923, -0.0063], [0.7488, -17.1222, -0.0062], [4.0811, -6.9767, -7.3443], [-4.0857, -6.975, -0.0032], [2.6661, -15.1969, -0.0028], [2.1616, -8.8962, -7.3462], [8.8923, -17.1221, -7.3343], [4.8169, -9.6413, -8.5641], [9.6412, -14.458, -8.5639]]}}}, {"form": 2, "energy, eV": {"r²SCAN": 0.6, "PBEsol": 0.67, "RPBE": 0.63}, "in r²SCAN": {"parts": [{"part": "Si vacancy", "site's multiplicity and symmetry": "8, m.2m"}]}}], "hops, with energies likewise": [{"hop": 1, "from form": 1, "to form": 1, "moves": ["Si goes 2.21 Å along about ⟨001⟩, from Si's site to Si's site"], "saddle, eV": {"r²SCAN": 0.98, "PBEsol": 0.92, "RPBE": 0.85}, "r²SCAN Vineyard prefactor from form 1, THz": 2.6}, {"hop": 2, "from form": 1, "to form": 2, "moves": ["Si goes 3.75 Å along about ⟨12-2⟩, from Si's site to Si's site"], "saddle, eV": {"r²SCAN": 5.75, "PBEsol": 5.73, "RPBE": 5.34}, "r²SCAN Vineyard prefactor from form 1, THz": 20.0}], "directions": {"in the basal plane": {"the hops in one period of r²SCAN's route, each in some orientation and sense": [2, 2], "limiting hop": {"r²SCAN": 2, "PBEsol": 2, "RPBE": 2}, "migration barrier, eV": {"r²SCAN": 5.75, "PBEsol": 5.73, "RPBE": 5.34, "spread": "0.40 eV, or 7% of their mean size"}, "activation energy, with its formation, eV": {"r²SCAN": 7.27, "PBEsol": 7.41, "RPBE": 6.67, "spread": "0.74 eV, or 10% of their mean size"}, "r²SCAN migration volume": 11.5, "rates": {"r²SCAN unstable mode, i THz": 6.5, "r²SCAN Vineyard prefactor from form 1, in the fixed cell, THz": 20.0, "prefactor with thermal expansion, as used, THz": 2300.0, "log10 of the passages over one such saddle each way, per second, over the number of defects in the lowest form": {"100 °C": {"r²SCAN": -62.3, "PBEsol": -62.1, "RPBE": -56.8, "spread": 5.5}, "300 °C": {"r²SCAN": -35.2, "PBEsol": -35.1, "RPBE": -31.6, "spread": 3.6}, "400 °C": {"r²SCAN": -27.7, "PBEsol": -27.6, "RPBE": -24.7, "spread": 3.0}}}, "log10 of the defect's own diffusion coefficient at 300 °C, in cm²/s": {"r²SCAN": -49.5, "PBEsol": -49.4, "RPBE": -46.0}, "limiting saddle, in r²SCAN": {"moving atoms": [{"element": "Si", "off the straight line": 0.38, "neighbours": {"Mo": "1 at 2.19, 1 at 2.24, 1 at 2.36, 1 at 2.78", "Si": "1 at 2.58, 1 at 2.59"}, "Bader charge": 0.49, "Bader volume": 12.9}], "structure": {"elements, in order": "Si47Mo80", "positions": [[5.8677, -13.0665, -4.0243], [-1.5319, -6.6147, -4.7838], [6.4393, -8.0298, -7.3424], [8.0615, -12.8258, -7.4431], [4.8597, -14.3967, -5.9914], [1.6097, -6.4159, -2.422], [3.1323, -11.2093, -2.4489], [1.5819, -3.2143, -4.9021], [3.2759, -8.0709, -4.9018], [-0.0031, -9.6282, -1.2192], [-0.0157, -9.6298, -3.6603], [6.4025, -1.6362, -4.8848], [8.0262, -6.4652, -4.9064], [6.4338, -17.6922, -7.3044], [8.0286, -3.2099, -7.3373], [4.8208, -4.8222, -3.6663], [4.821, -4.8267, -6.1188], [6.4353, -11.2034, 0.1163], [-1.6263, -6.4047, -0.0434], [6.4236, -8.0257, -2.4321], [7.9545, -12.812, -2.5059], [4.8221, -4.8276, -8.5827], [4.8038, -14.4651, -1.3158], [1.6332, -16.064, -2.4764], [3.1943, -1.6071, -2.439], [1.5361, -12.8774, -4.8757], [12.8569, -7.9979, -4.8773], [9.6312, -9.6528, -1.2351], [9.6046, -9.6646, -3.6822], [11.2651, -6.4179, -7.3137], [12.8392, -11.2332, -7.2968], [1.6084, -3.1969, 0.0037], [3.184, -7.9956, 0.0477], [9.6132, -9.6429, -6.1188], [9.6369, -9.6317, -8.5631], [-3.2108, -11.2397, 0.0183], [-1.5955, -16.074, -0.0543], [-3.2015, -7.9753, -2.4758], [-1.6279, -12.8537, -2.4557], [4.823, -14.4374, -8.5298], [4.8171, -4.8181, -1.2181], [1.661, -6.4753, -7.42], [3.2176, -11.251, -7.3881], [1.5896, -12.8427, -0.0213], [-6.4287, -8.0189, -0.0338], [-0.0094, -9.6354, -6.13], [0.0027, -9.6489, -8.5761], [2.1116, -10.3508, -4.9019], [12.3134, -13.7303, -7.3318], [5.5775, -12.2814, -7.3334], [8.8255, -11.8231, -4.9473], [10.3924, -11.799, -7.3417], [7.4831, -10.3546, -7.3669], [7.3619, -14.0501, -5.2949], [3.8798, -12.1658, -4.9177], [9.7446, -14.5523, -6.1683], [4.8991, -9.7169, -6.0876], [-2.6858, -5.4745, -2.4869], [7.4194, -8.9623, -4.8944], [0.8166, -7.5019, -4.9114], [4.0766, -6.9845, -2.4469], [5.5714, -6.9854, -4.8906], [2.6926, -5.5871, -4.8881], [2.1554, -8.8752, -2.4308], [-0.7246, -7.4775, -2.4326], [4.8832, -9.7029, -3.6792], [0.0173, -4.8381, -3.6873], [11.7758, -10.3837, -4.8873], [2.6652, -13.7074, -7.3266], [5.5582, -2.6611, -7.3069], [-0.7627, -11.7893, -4.8962], [0.7371, -11.8004, -7.3328], [7.4839, -0.7466, -7.3298], [6.9787, -4.0982, -4.8924], [4.0502, -2.667, -4.8818], [9.6252, -4.8349, -6.1281], [14.4505, -9.6315, -6.0918], [2.1384, -10.3639, 0.0246], [2.6648, -4.0801, -2.4491], [5.3794, -12.1544, -2.0428], [-0.7529, -2.161, -0.0038], [0.7126, -2.1678, -2.462], [7.4595, -10.3504, -2.4389], [-2.6746, -4.0596, 0.0289], [4.0038, -12.288, 0.1486], [-0.0169, -4.7826, -1.2407], [4.7825, -9.5959, -1.1944], [6.9729, -5.5709, -2.4567], [-2.1771, -8.9586, -4.8856], [10.3772, -7.4822, -4.89], [4.1017, -16.5984, -2.488], [5.576, -16.5774, -4.9017], [2.6897, -15.1601, -4.8676], [2.1546, -18.5333, -2.462], [8.9002, -7.493, -2.4572], [-4.8256, -9.6374, -3.6603], [-0.0274, -14.4819, -3.6756], [6.9764, -5.5617, -7.3392], [7.4819, -8.8736, 0.0147], [0.7275, -7.4579, 0.0165], [13.7391, -6.9433, -7.319], [5.547, -6.964, -0.0048], [2.658, -5.5328, 0.005], [11.786, -8.875, -7.317], [8.8947, -7.4752, -7.3478], [14.4372, -9.6053, -8.5418], [9.6387, -4.8187, -8.5711], [-7.4805, -10.3828, -0.0155], [2.6722, -13.7026, -2.4535], [-4.0918, -12.2983, -2.45], [-0.7433, -11.7904, -0.0184], [0.7094, -11.7974, -2.4557], [-2.1736, -10.381, -2.4377], [-2.6592, -13.7087, -0.0374], [-5.5526, -12.3003, 0.0005], [0.0109, -14.4618, -1.2512], [-4.815, -9.6268, -1.2199], [7.0018, -15.2691, -7.5057], [-2.1597, -8.8734, -0.0268], [0.7518, -17.1392, -0.0296], [4.11, -6.9991, -7.3492], [-4.0766, -6.9738, -0.0163], [2.6726, -15.1897, -0.0117], [2.1779, -8.9236, -7.3537], [8.9203, -17.1448, -7.3611], [4.8246, -9.627, -8.5554], [9.6728, -14.4782, -8.594]]}}}, "along c": {"the hops in one period of r²SCAN's route, each in some orientation and sense": [1, 1], "limiting hop": {"r²SCAN": 1, "PBEsol": 1, "RPBE": 1}, "migration barrier, eV": {"r²SCAN": 0.98, "PBEsol": 0.92, "RPBE": 0.85, "spread": "0.14 eV, or 15% of their mean size"}, "activation energy, with its formation, eV": {"r²SCAN": 2.51, "PBEsol": 2.6, "RPBE": 2.17, "spread": "0.43 eV, or 18% of their mean size"}, "r²SCAN migration volume": 2.6, "rates": {"r²SCAN unstable mode, i THz": 5.3, "r²SCAN Vineyard prefactor from form 1, in the fixed cell, THz": 2.6, "prefactor with thermal expansion, as used, THz": 7.6, "log10 of the passages over one such saddle each way, per second, over the number of defects in the lowest form": {"100 °C": {"r²SCAN": -0.4, "PBEsol": 0.4, "RPBE": 1.5, "spread": 1.9}, "300 °C": {"r²SCAN": 4.2, "PBEsol": 4.8, "RPBE": 5.4, "spread": 1.2}, "400 °C": {"r²SCAN": 5.5, "PBEsol": 6.0, "RPBE": 6.6, "spread": 1.1}}}, "log10 of the defect's own diffusion coefficient at 300 °C, in cm²/s": {"r²SCAN": -11.0, "PBEsol": -10.4, "RPBE": -9.8}, "limiting saddle, in r²SCAN": {"moving atoms": [{"element": "Si", "off the straight line": 0.0, "neighbours": {"Mo": "4 at 2.38"}, "Bader charge": -0.11, "Bader volume": 14.9}], "structure": {"elements, in order": "Si47Mo80", "positions": [[6.4409, -11.2559, -4.8937], [-1.6147, -6.4409, -4.8937], [6.4315, -8.0236, -7.3551], [8.0281, -12.8556, -7.3264], [4.8206, -14.4618, -4.8938], [1.6176, -6.4315, -2.4324], [3.2144, -11.2544, -2.4611], [1.6217, -3.211, -4.8938], [3.211, -8.0196, -4.8938], [0.0, -9.6413, -1.2219], [0.0, -9.6412, -3.6629], [6.4303, -1.6217, -4.8937], [8.0195, -6.4303, -4.8937], [6.4268, -17.6693, -7.3263], [8.0236, -3.2097, -7.3551], [4.8206, -4.8206, -3.6579], [4.8206, -4.8206, -6.1296], [6.4293, -11.2573, -0.0283], [-1.616, -6.4293, -0.0283], [6.4315, -8.0236, -2.4324], [8.0281, -12.8557, -2.4611], [4.8206, -4.8206, -8.6094], [4.8206, -14.4619, -1.3494], [1.6131, -16.068, -2.4611], [3.2097, -1.6176, -2.4324], [1.6146, -12.8416, -4.8938], [12.8416, -8.0266, -4.8938], [9.6412, -9.6413, -1.2219], [9.6412, -9.6412, -3.6629], [11.2544, -6.4268, -7.3264], [12.8509, -11.2589, -7.3551], [1.616, -3.212, 0.0283], [3.212, -8.0252, 0.0283], [9.6412, -9.6412, -6.1245], [9.6412, -9.6413, -8.5656], [-3.212, -11.2573, 0.0283], [-1.616, -16.0705, 0.0283], [-3.2144, -8.0281, -2.4612], [-1.6176, -12.8509, -2.4324], [4.8206, -14.4619, -8.4381], [4.8206, -4.8206, -1.1781], [1.6176, -6.4315, -7.3551], [3.2144, -11.2544, -7.3264], [1.616, -12.8532, -0.0282], [-6.4293, -8.0252, -0.0283], [0.0, -9.6412, -6.1245], [0.0, -9.6412, -8.5656], [2.1423, -10.3549, -4.8938], [12.3105, -13.722, -7.3524], [5.5524, -12.3066, -7.2999], [8.9275, -11.7835, -4.8937], [10.3898, -11.8002, -7.3499], [7.4734, -10.39, -7.3361], [7.077, -13.707, -4.8938], [4.0658, -12.2055, -4.8938], [9.6658, -14.4666, -6.1179], [4.8254, -9.6166, -6.1179], [-2.6653, -5.5523, -2.4876], [7.478, -8.9004, -4.8938], [0.7408, -7.478, -4.8937], [4.0808, -6.972, -2.4351], [5.5596, -6.9692, -4.8938], [2.672, -5.5597, -4.8937], [2.1589, -8.8927, -2.4376], [-0.7488, -7.4734, -2.4514], [4.8254, -9.6166, -3.6696], [0.0246, -4.8254, -3.6696], [11.8044, -10.3821, -4.8937], [2.6653, -13.7301, -7.2999], [5.5605, -2.6693, -7.3524], [-0.7408, -11.8044, -4.8937], [0.7488, -11.8091, -7.3361], [7.4823, -0.7486, -7.35], [6.9692, -4.0816, -4.8938], [4.0816, -2.672, -4.8937], [9.6166, -4.8159, -6.1179], [14.4571, -9.6659, -6.1179], [2.163, -10.3888, -0.0079], [2.6693, -4.0808, -2.4351], [5.5523, -12.3066, -2.4877], [-0.7476, -2.163, -0.0079], [0.7486, -2.1589, -2.4375], [7.4734, -10.3901, -2.4515], [-2.6672, -4.0869, -0.017], [4.0869, -12.3085, -0.0171], [0.0054, -4.8158, -1.225], [4.8158, -9.6358, -1.2251], [6.972, -5.5605, -2.4351], [-2.1423, -8.9275, -4.8938], [10.355, -7.4989, -4.8938], [4.0888, -16.6171, -2.4876], [5.5754, -16.7182, -4.8938], [2.5643, -15.2167, -4.8938], [2.1678, -18.5336, -2.4514], [8.8927, -7.4823, -2.4376], [-4.8254, -9.6659, -3.6696], [-0.0246, -14.4571, -3.6696], [6.972, -5.5605, -7.3524], [7.4783, -8.8937, 0.0079], [0.7476, -7.4783, 0.0079], [13.7301, -6.9759, -7.2999], [5.5543, -6.974, 0.017], [2.6672, -5.5544, 0.0171], [11.809, -8.8924, -7.336], [8.8927, -7.4823, -7.3499], [14.4667, -9.6466, -8.5625], [9.6358, -4.8254, -8.5624], [-7.4783, -10.3888, 0.0079], [2.6654, -13.7301, -2.4876], [-4.0808, -12.3105, -2.4351], [-0.7476, -11.8042, 0.0079], [0.7488, -11.8091, -2.4514], [-2.1589, -10.3898, -2.4376], [-2.6672, -13.7281, 0.0171], [-5.5544, -12.3085, 0.0171], [-0.0054, -14.4667, -1.225], [-4.8158, -9.6466, -1.2251], [6.9759, -15.1936, -7.2998], [-2.163, -8.8937, -0.0079], [0.7476, -17.1195, -0.0079], [4.0807, -6.972, -7.3524], [-4.0869, -6.974, -0.0171], [2.6672, -15.1956, -0.0171], [2.1589, -8.8927, -7.35], [8.8924, -17.1146, -7.336], [4.8158, -9.6358, -8.5625], [9.6466, -14.457, -8.5624]]}}}}, "for reference, copper's vacancy, calculated alike": {"migration barrier, eV": {"r²SCAN": 0.81, "PBEsol": 0.82, "RPBE": 0.69}, "activation energy, with its formation, eV": {"r²SCAN": 1.96, "PBEsol": 2.07, "RPBE": 1.68}}, "doubts": ["Some of these results are doubtful; see the notes after them."], "notes_on_the_results": {"doubts": ["The potential's search left paths untried or unsettled that might be lower in the basal plane."]}, "run_times": ["r²SCAN relaxation of the crystal, and its stresses in each functional, in our DFT code (16 atoms): 428 s on 16 vCPUs (AMD EPYC).", "r²SCAN relaxation in our DFT code, 3 runs (127 to 128 atoms): 9 to 15 s each on one H200.", "r²SCAN single point, with a search for lower electronic states, in our DFT code, 5 runs (127 to 128 atoms): 22 to 24 s each on one H200.", "PBEsol single point, with a search for lower electronic states, in our DFT code, 5 runs (127 to 128 atoms): 13 to 18 s each on one H200.", "RPBE single point, with a search for lower electronic states, in our DFT code, 5 runs (127 to 128 atoms): 14 to 19 s each on one H200.", "r²SCAN vibrations in our DFT code, 4 runs (127 to 128 atoms): 22 to 184 s each on one H200.", "search for forms and paths on a learned potential (127 atoms): 961 s on 16 vCPUs (AMD EPYC).", "r²SCAN single points on proposed structures in our DFT code (127 atoms): 19 s on one H200.", "r²SCAN climbing-image elastic band in our DFT code, 2 runs (127 atoms): 23 to 35 s each on one H200.", "r²SCAN vibrations, for some of the atoms, in our DFT code, 8 runs (127 atoms): 4,421 to 18,324 s each on 16 vCPUs (AMD EPYC, Intel Xeon)."]}